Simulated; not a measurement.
{"material": "Pnma Sb₂S₃(101) on R-3m Sr₂NI(10-11)", "family": "junctions of semiconductors and insulators", "design": {"substrate": "Sr2NI", "film": "Sb2S3", "fit": 1}, "method": "One abrupt interface between two stoichiometric slabs in vacuum, at 0 K, with the film strained to the substrate. Indices are on the axes of each space group's standard setting. Each crystal was relaxed beforehand in r²SCAN+rVV10 in VASP. The learned potential PET-MAD ranked its faces and endings, and with D3 chose the arrangement, and but for magnetic metals and some other magnets set the film's thinning and inner displacements and each slab's far face, which DFT holds as they are. r²SCAN+rVV10 in our DFT code (PAW, 480 eV, dipole correction) relaxed up to 6 Å on each side of the interface, and the same atoms of each slab alone, for up to three pairs of endings. The values are those of the pair with the highest work of separation less the cost of its two cuts, which is the potential's less what the bare slabs gain in DFT. Band edges are those of the unstrained bulk crystals in HSE06, plus any spin–orbit shift from r²SCAN in VASP, lined up by the atoms' potentials in each slab's middle, and followed to the interface along any field there.", "check_against_measurements": {"summary": "The valence offsets were compared with published measurements on 103 pairs, whatever face was measured, and the conduction offsets on 40, many of them derived from measured gaps. They were 0.91 and 0.93 eV off (root mean square). Half of the valence offsets were within 0.38 eV, but 19 missed by over 1 eV, and the worst by 3.9 eV. Sorted afterwards, those with a face that is said to be made neutral by a partly filled plane, or with a warning of a field, did no better than predicting no change, and those with a gap of over 6 eV were about 1.2 eV off. The work and the dipole are unchecked. About a fifth of the library was added after this comparison: most of its magnets, ordered alloys and semimetals, every crystal of over 24 atoms, and those with Pr, Nd or a noble gas.", "properties": {"valence offset": {"bar": "missed, with a mean error in a change of 0.92 eV, against a bar of 0.35 and 1.76 for predicting no change", "least_change_taken_as_resolved": "0.95 eV"}, "conduction offset": {"bar": "missed, with a mean error in a change of 0.70 eV, against a bar of 0.35 and 1.42 for predicting no change", "least_change_taken_as_resolved": "0.95 eV"}}}, "known_limit": "Our DFT code often warns that a k-mesh, which is shifted off Γ, lacks the crystal's symmetry. For 107 bulk crystals with that warning, the HSE06 gaps were within 0.1 eV of VASP's. Its effect on the slabs is untested.", "warnings": ["Nothing tests how far the two crystals would react in time, or whether this interface could be grown. Other faces, endings or oxygen contents can give very different values."], "caution": "Some of these results are doubtful; see the notes after them.", "substrate": {"formula": "Sr2NI", "space_group": "R-3m", "lattice_lengths_A": [4.003, 4.003, 23.135], "face": "(10-11)", "cells_in_the_ending": 2, "outer_planes_before_relaxing": "I, Sr₂ at 0.8 Å, N₂ at 1.7 Å, Sr₂ at 2.7 Å", "on_the_relaxed_bare_face": "each element's outermost atom lies at a depth of 0.0 Å for I, 1.5 Å for Sr and 2.6 Å for N", "hse06_gap_eV": 2.8, "r2scan_rvv10_gap_without_spin_orbit_coupling_eV": 2.2, "spin_orbit_coupling_included": true, "bare_ionisation_energy_eV": 4.62, "bare_electron_affinity_eV": 1.82}, "film": {"formula": "Sb2S3", "space_group": "Pnma", "lattice_lengths_A": [11.443, 3.839, 11.22], "face": "(101)", "cells_in_the_ending": 1, "outer_planes_before_relaxing": "S, S at 1.3 Å, Sb at 1.7 Å, SbS at 2.1 Å", "on_the_relaxed_bare_face": "each element's outermost atom lies at a depth of 0.0 Å for S and 1.5 Å for Sb", "note": "The lattice lengths are the unstrained crystal's, and the bare levels the strained film's.", "hse06_gap_eV": 1.78, "r2scan_rvv10_gap_without_spin_orbit_coupling_eV": 1.47, "spin_orbit_coupling_included": true, "bare_ionisation_energy_eV": 6.33, "bare_electron_affinity_eV": 4.54}, "fit": "2 cells of Sb₂S₃(101) on 4 of Sr₂NI(10-11), with [010] along [1-210], in 124.9 Å² and 216 atoms; the film is strained by +4.3% and −2.7% in the plane and −1.4% along its normal", "values": {"valence_offset_eV": -0.43, "conduction_offset_eV": -1.45, "work_of_separation_J_per_m2": 0.56, "shortest_distance_across_A": 1.69, "interface_dipole_eV": 1.28, "alignment": "staggered (type II), with the lower conduction edge in Sb₂S₃ and the higher valence edge in Sr₂NI"}, "standard_errors": {}, "definitions": {"valence_offset_eV": "The film's valence edge less the substrate's.", "conduction_offset_eV": "The film's conduction edge less the substrate's.", "work_of_separation_J_per_m2": "The energy to part the interface into two relaxed slabs, with the film still strained.", "shortest_distance_across_A": "The shortest distance between an atom of the substrate and one of the film.", "interface_dipole_eV": "How far joining raises the film's levels against the substrate's, from where a common vacuum level puts them."}, "search": ["the learned potential PET-MAD, with D3's dispersion, relaxed 32 placings, and has a work of separation of 0.64 J/m² for this one", "Sr₂NI(10-11) is made neutral by a partly filled outer plane, and ends, before relaxing and in 2 cells of its face, in I, Sr₂ at 0.8 Å, N₂ at 1.7 Å, Sr₂ at 2.7 Å", "Sb₂S₃ ends, before relaxing and in one cell of its face, in S, S at 1.3 Å, Sb at 1.7 Å, SbS at 2.1 Å"], "other_endings": [], "bonding": "shortest distance across 1.69 Å (S–N, the film's atom first); contacts within 1.17 times their covalent radii and 0.7 Å of both atoms' shortest: S–N 0.8 per nm² at 1.69 Å, S–Sr 4.8 per nm² at 2.96–3.35 Å, Sb–I 0.8 per nm² at 3.13 Å", "structure": {"cell_A": [[8.005, 0.0, 0.0], [-4.003, 15.596, 0.0], [0.0, 0.0, 60.48]], "symbols": "I Sr Sr N N Sr Sr I I Sr Sr N N Sr Sr I I Sr Sr N N Sr Sr I I Sr Sr N N Sr Sr I I Sr Sr N N Sr Sr I I Sr Sr N N Sr Sr I I Sr Sr N N Sr Sr I I Sr Sr N N Sr Sr I I Sr Sr N N Sr Sr I I Sr Sr N N Sr Sr I I Sr Sr N N Sr Sr I I Sr Sr N N Sr Sr I S S Sb S Sb Sb S Sb S S S S Sb S Sb Sb S Sb S S S S Sb S Sb Sb S Sb S S S S Sb S Sb Sb S Sb S S S S Sb S Sb Sb S Sb S S S S Sb S Sb Sb S Sb S S S S Sb S Sb Sb S Sb S S S S Sb S Sb Sb S Sb S S S S Sb S Sb Sb S Sb S S S S Sb S Sb Sb S Sb S S S S Sb S Sb Sb S Sb S S S S Sb S Sb Sb S Sb S S", "substrate_atoms": 96, "positions_from_the_learned_potential_A": [[0.0, 1.52, 7.26], [1.93, 3.89, 8.68], [6.09, 3.88, 8.67], [4.01, 5.04, 9.7], [-0.0, 5.08, 9.74], [6.0, 6.7, 10.34], [2.01, 6.63, 10.5], [2.02, 1.53, 11.06], [5.99, 1.53, 11.06], [4.03, 4.24, 12.04], [-0.02, 4.26, 12.07], [6.0, 5.77, 12.97], [2.0, 5.77, 12.96], [-0.0, 7.21, 13.86], [4.0, 7.21, 13.86], [4.0, 2.1, 14.63], [-0.0, 2.1, 14.63], [6.0, 4.79, 15.4], [2.0, 4.79, 15.4], [-0.0, 6.26, 16.34], [4.0, 6.26, 16.34], [2.0, 7.73, 17.29], [6.0, 7.73, 17.29], [6.0, 2.61, 18.06], [2.0, 2.61, 18.06], [0.0, 5.3, 18.83], [4.0, 5.3, 18.83], [2.0, 6.77, 19.77], [6.0, 6.77, 19.77], [6.0, 0.44, 20.72], [2.0, 0.44, 20.72], [-0.0, 3.13, 21.49], [4.0, 3.13, 21.49], [2.0, 5.81, 22.25], [6.0, 5.81, 22.25], [4.0, 7.27, 23.13], [-0.01, 7.25, 23.15], [-0.03, 0.95, 24.07], [4.01, 1.02, 24.03], [1.99, 3.56, 24.71], [5.99, 3.67, 25.23], [3.91, 6.34, 25.88], [0.0, 6.35, 25.69], [7.83, 0.26, 26.47], [3.93, 0.19, 26.31], [1.95, 1.53, 27.43], [5.66, 1.36, 27.65], [1.64, 4.73, 28.08], [-2.0, 9.32, 7.26], [-0.07, 11.68, 8.68], [4.09, 11.68, 8.67], [2.01, 12.84, 9.7], [-2.01, 12.88, 9.74], [4.0, 14.5, 10.34], [0.01, 14.43, 10.5], [0.02, 9.33, 11.06], [3.98, 9.33, 11.06], [2.03, 12.04, 12.04], [-2.03, 12.05, 12.07], [4.0, 13.56, 12.97], [-0.0, 13.56, 12.96], [-2.0, 15.01, 13.86], [2.0, 15.01, 13.86], [2.0, 9.9, 14.63], [-2.0, 9.9, 14.63], [4.0, 12.58, 15.4], [0.0, 12.58, 15.4], [-2.0, 14.05, 16.34], [2.0, 14.05, 16.34], [-0.0, 15.53, 17.29], [4.0, 15.53, 17.29], [4.0, 10.41, 18.06], [-0.0, 10.41, 18.06], [-2.0, 13.1, 18.83], [2.0, 13.1, 18.83], [0.0, 14.57, 19.77], [4.0, 14.57, 19.77], [4.0, 8.24, 20.72], [-0.0, 8.24, 20.72], [-2.0, 10.93, 21.49], [2.0, 10.93, 21.49], [0.0, 13.61, 22.25], [4.0, 13.61, 22.25], [2.02, 15.07, 23.18], [-2.02, 15.06, 23.15], [-2.04, 8.74, 24.12], [2.03, 8.79, 24.11], [0.06, 11.44, 25.06], [4.0, 11.52, 25.09], [1.91, 14.16, 25.77], [-1.79, 14.08, 25.63], [-2.0, 7.91, 26.47], [2.06, 8.09, 26.45], [-0.0, 9.02, 27.61], [4.1, 9.17, 27.56], [-1.8, 11.66, 28.67], [3.64, 4.64, 53.22], [5.64, 1.83, 51.98], [5.64, 4.32, 51.71], [1.64, 14.04, 51.66], [-0.37, 12.51, 51.33], [3.63, 1.08, 50.35], [1.64, 10.29, 50.3], [-0.37, 8.31, 49.8], [3.64, 3.33, 49.38], [1.64, 6.72, 49.03], [-0.36, 12.9, 48.88], [5.64, 0.59, 48.28], [1.63, 11.26, 48.05], [-0.36, 9.3, 47.57], [5.64, 2.91, 47.46], [1.64, 7.14, 46.52], [3.64, 5.54, 46.41], [-0.37, 15.29, 46.12], [3.64, 2.2, 45.78], [-0.37, 12.31, 45.4], [1.63, 15.24, 44.49], [1.64, 9.76, 44.1], [1.64, 12.29, 43.78], [1.64, 6.44, 43.52], [3.64, 4.83, 43.4], [-0.37, 9.04, 42.44], [5.64, 2.7, 42.38], [3.64, 0.7, 41.92], [-0.37, 11.33, 41.55], [1.64, 14.68, 41.13], [3.64, 5.25, 40.89], [1.64, 8.58, 40.43], [5.64, 3.63, 40.1], [3.63, 1.64, 39.64], [1.64, 10.87, 39.54], [1.64, 15.09, 38.62], [-0.37, 13.49, 38.5], [-0.37, 7.64, 38.22], [-0.36, 10.15, 37.88], [3.64, 4.66, 37.5], [1.63, 7.6, 36.59], [5.64, 2.12, 36.19], [5.64, 4.64, 35.87], [1.64, 14.39, 35.61], [-0.36, 12.79, 35.5], [3.58, 1.22, 34.52], [1.63, 10.63, 34.41], [-0.35, 8.73, 34.0], [3.64, 3.54, 33.5], [1.72, 6.98, 33.16], [-0.32, 13.17, 32.91], [5.44, 0.68, 32.46], [1.68, 11.59, 32.15], [-0.35, 9.57, 31.67], [5.34, 3.08, 31.66], [1.71, 7.07, 30.71], [3.87, 5.69, 30.5], [-0.29, 15.29, 30.82], [3.67, 2.05, 29.86], [1.56, 14.39, 29.38], [-0.36, 4.64, 53.22], [1.63, 1.83, 51.98], [1.64, 4.32, 51.71], [-2.37, 14.04, 51.66], [3.64, 12.51, 51.33], [7.63, 1.08, 50.35], [-2.37, 10.29, 50.3], [3.63, 8.31, 49.8], [-0.36, 3.33, 49.38], [5.64, 6.72, 49.03], [3.64, 12.9, 48.88], [1.64, 0.59, 48.28], [-2.37, 11.26, 48.05], [3.64, 9.3, 47.57], [1.64, 2.91, 47.46], [5.64, 7.14, 46.52], [-0.37, 5.54, 46.41], [3.64, 15.29, 46.12], [-0.36, 2.2, 45.78], [3.64, 12.31, 45.4], [-2.37, 15.24, 44.49], [-2.37, 9.76, 44.1], [-2.36, 12.29, 43.78], [5.64, 6.44, 43.52], [-0.36, 4.83, 43.4], [3.63, 9.04, 42.44], [1.64, 2.7, 42.38], [7.64, 0.7, 41.92], [3.64, 11.33, 41.55], [-2.37, 14.68, 41.13], [-0.36, 5.25, 40.89], [5.64, 8.58, 40.43], [1.64, 3.63, 40.1], [-0.37, 1.64, 39.64], [-2.36, 10.87, 39.54], [-2.36, 15.09, 38.62], [3.64, 13.49, 38.5], [3.64, 7.64, 38.22], [3.64, 10.15, 37.88], [-0.37, 4.66, 37.5], [5.64, 7.6, 36.59], [1.64, 2.12, 36.19], [1.64, 4.64, 35.87], [-2.37, 14.39, 35.61], [3.64, 12.79, 35.5], [7.64, 1.28, 34.78], [-2.31, 10.59, 34.45], [3.65, 8.64, 33.97], [-0.45, 3.44, 33.48], [5.63, 7.05, 33.25], [3.64, 13.16, 32.95], [1.66, 0.77, 32.66], [-2.36, 11.49, 32.15], [3.67, 9.6, 31.65], [1.35, 2.98, 31.65], [5.73, 7.32, 30.8], [-0.43, 5.68, 30.67], [3.87, 15.01, 30.12], [-0.23, 1.87, 29.83], [-3.7, 14.7, 27.63]], "relaxed_positions_A": [[0.0, 1.52, 7.26], [1.93, 3.89, 8.68], [6.09, 3.88, 8.67], [4.01, 5.04, 9.7], [-0.0, 5.08, 9.74], [6.0, 6.7, 10.34], [2.01, 6.63, 10.5], [2.02, 1.53, 11.06], [5.99, 1.53, 11.06], [4.03, 4.24, 12.04], [-0.02, 4.26, 12.07], [6.0, 5.77, 12.97], [2.0, 5.77, 12.96], [0.0, 7.21, 13.86], [4.0, 7.21, 13.86], [4.0, 2.1, 14.63], [0.0, 2.1, 14.63], [6.0, 4.79, 15.4], [2.0, 4.79, 15.4], [0.0, 6.26, 16.34], [4.0, 6.26, 16.34], [2.0, 7.73, 17.29], [6.0, 7.73, 17.29], [6.0, 2.61, 18.06], [2.0, 2.61, 18.06], [0.0, 5.3, 18.83], [4.0, 5.3, 18.83], [2.0, 6.77, 19.77], [6.0, 6.77, 19.77], [6.0, 0.44, 20.72], [2.0, 0.44, 20.72], [0.0, 3.13, 21.49], [4.0, 3.13, 21.49], [2.0, 5.81, 22.25], [6.0, 5.81, 22.25], [4.0, 7.26, 23.17], [-0.01, 7.27, 23.17], [-0.03, 0.97, 24.06], [4.02, 1.05, 24.01], [1.98, 3.57, 24.79], [6.0, 3.69, 25.25], [3.94, 6.37, 25.74], [0.01, 6.38, 25.68], [7.81, 0.27, 26.46], [3.9, 0.23, 26.27], [2.01, 1.39, 27.53], [5.65, 1.37, 27.65], [1.81, 4.76, 28.1], [-2.0, 9.32, 7.26], [-0.07, 11.68, 8.68], [4.09, 11.68, 8.67], [2.01, 12.84, 9.7], [-2.01, 12.88, 9.74], [4.0, 14.5, 10.34], [0.01, 14.43, 10.5], [0.02, 9.33, 11.06], [3.98, 9.33, 11.06], [2.03, 12.04, 12.04], [-2.03, 12.05, 12.07], [4.0, 13.56, 12.97], [-0.0, 13.56, 12.96], [-2.0, 15.01, 13.86], [2.0, 15.01, 13.86], [2.0, 9.9, 14.63], [-2.0, 9.9, 14.63], [4.0, 12.58, 15.4], [0.0, 12.58, 15.4], [-2.0, 14.05, 16.34], [2.0, 14.05, 16.34], [0.0, 15.53, 17.29], [4.0, 15.53, 17.29], [4.0, 10.41, 18.06], [0.0, 10.41, 18.06], [-2.0, 13.1, 18.83], [2.0, 13.1, 18.83], [0.0, 14.57, 19.77], [4.0, 14.57, 19.77], [4.0, 8.24, 20.72], [0.0, 8.24, 20.72], [-2.0, 10.93, 21.49], [2.0, 10.93, 21.49], [0.0, 13.61, 22.25], [4.0, 13.61, 22.25], [2.01, 15.08, 23.18], [-2.03, 15.06, 23.15], [-2.02, 8.77, 24.1], [2.01, 8.81, 24.09], [0.05, 11.43, 25.12], [4.0, 11.51, 25.12], [1.88, 14.19, 25.78], [-1.78, 14.1, 25.56], [-2.02, 7.93, 26.43], [2.0, 8.08, 26.43], [-0.06, 9.05, 27.59], [4.06, 9.13, 27.56], [-1.96, 11.59, 28.8], [3.74, 4.48, 53.27], [5.74, 1.67, 52.03], [5.74, 4.15, 51.76], [1.74, 13.87, 51.71], [-0.26, 12.34, 51.38], [3.73, 0.92, 50.4], [1.74, 10.12, 50.35], [-0.27, 8.15, 49.86], [3.74, 3.16, 49.44], [1.74, 6.56, 49.08], [-0.26, 12.73, 48.93], [5.74, 0.43, 48.33], [1.73, 11.1, 48.11], [-0.26, 9.14, 47.62], [5.74, 2.75, 47.51], [1.74, 6.98, 46.58], [3.74, 5.38, 46.46], [-0.27, 15.12, 46.17], [3.74, 2.04, 45.84], [-0.26, 12.14, 45.45], [1.74, 15.08, 44.55], [1.74, 9.6, 44.15], [1.74, 12.12, 43.83], [1.74, 6.27, 43.57], [3.74, 4.67, 43.45], [-0.27, 8.87, 42.5], [5.74, 2.53, 42.43], [3.74, 0.54, 41.98], [-0.27, 11.16, 41.6], [1.74, 14.52, 41.18], [3.74, 5.08, 40.95], [1.74, 8.41, 40.48], [5.74, 3.47, 40.15], [3.74, 1.47, 39.7], [1.74, 10.71, 39.6], [1.74, 14.93, 38.67], [-0.27, 13.33, 38.56], [-0.27, 7.48, 38.27], [-0.26, 9.99, 37.93], [3.74, 4.5, 37.55], [1.74, 7.43, 36.64], [5.74, 1.96, 36.25], [5.74, 4.48, 35.93], [1.74, 14.22, 35.67], [-0.26, 12.62, 35.55], [3.54, 1.13, 34.61], [1.74, 10.52, 34.42], [-0.35, 8.57, 33.98], [3.71, 3.43, 33.59], [1.76, 6.88, 32.99], [-0.23, 13.14, 33.08], [5.74, 0.62, 32.66], [1.73, 11.71, 32.27], [-0.32, 9.5, 31.69], [5.51, 2.86, 31.75], [1.81, 6.83, 30.44], [4.0, 5.51, 30.54], [-0.51, 15.06, 30.36], [3.76, 1.92, 30.01], [1.51, 14.39, 29.1], [-0.26, 4.48, 53.27], [1.74, 1.67, 52.03], [1.74, 4.15, 51.76], [-2.26, 13.87, 51.71], [3.74, 12.34, 51.38], [7.73, 0.92, 50.4], [-2.26, 10.12, 50.35], [3.74, 8.15, 49.86], [-0.26, 3.16, 49.44], [5.74, 6.56, 49.08], [3.74, 12.73, 48.93], [1.74, 0.43, 48.33], [-2.27, 11.1, 48.11], [3.74, 9.14, 47.62], [1.74, 2.75, 47.51], [5.74, 6.98, 46.58], [-0.27, 5.38, 46.46], [3.74, 15.12, 46.17], [-0.26, 2.04, 45.84], [3.74, 12.14, 45.45], [-2.27, 15.08, 44.55], [-2.26, 9.6, 44.15], [-2.26, 12.12, 43.83], [5.74, 6.27, 43.57], [-0.26, 4.67, 43.45], [3.73, 8.87, 42.5], [1.74, 2.53, 42.43], [7.74, 0.54, 41.98], [3.74, 11.16, 41.6], [-2.26, 14.52, 41.18], [-0.26, 5.08, 40.95], [5.74, 8.41, 40.48], [1.74, 3.47, 40.15], [-0.27, 1.47, 39.7], [-2.26, 10.71, 39.6], [-2.26, 14.93, 38.67], [3.74, 13.33, 38.56], [3.74, 7.48, 38.27], [3.74, 9.99, 37.93], [-0.26, 4.5, 37.55], [5.74, 7.43, 36.64], [1.74, 1.96, 36.25], [1.74, 4.48, 35.93], [-2.26, 14.22, 35.67], [3.74, 12.62, 35.55], [7.51, 1.09, 34.54], [-2.23, 10.42, 34.51], [3.6, 8.48, 33.86], [-0.26, 3.43, 33.63], [5.73, 6.9, 33.25], [3.71, 13.12, 33.07], [1.68, 0.66, 32.7], [-2.24, 11.3, 32.19], [3.8, 9.5, 31.63], [1.5, 2.88, 31.76], [5.81, 7.19, 30.79], [-0.38, 5.51, 30.6], [3.94, 14.95, 30.05], [-0.18, 1.82, 29.86], [-3.72, 14.65, 27.53]], "largest_force_eV_per_A": 0.077}, "notes_on_the_results": {"warnings": ["Sr₂NI's bare levels, and so the dipole, are those of its partly filled plane, and may be far from a real surface's. So may the line-up, where the crystals hardly bond.", "The joined cell has rearranged, moving an atom of I in Sr₂NI by 1.9 Å and an atom of S in Sb₂S₃ by 2.0 Å, and another search could end elsewhere.", "The crystals have begun to react or mix, and the values include that. These atoms have lost at least half of their shortest bonds to their own crystal, and are bonded to the other: 1 S of Sb₂S₃ (from Sb to N)."]}, "run_times": ["structure search with the learned potential PET-MAD and D3 (216 atoms): 354 s on 16 vCPUs (Intel Xeon).", "r²SCAN+rVV10 potentials and edges of a bulk crystal in our DFT code, 2 runs (4 to 20 atoms): 5 to 6 s each on 16 vCPUs (AMD EPYC).", "HSE06 band edges of a bulk crystal in our DFT code, 2 runs (4 to 20 atoms): 7 to 18 s each on 16 vCPUs (AMD EPYC).", "r²SCAN+rVV10 relaxation of a slab in our DFT code, 3 runs (96 to 216 atoms): 200 to 2,507 s each on 16 vCPUs (AMD EPYC, Intel Xeon).", "r²SCAN+rVV10 single point of a slab in our DFT code (216 atoms): 388 s on 60 vCPUs (Intel Xeon).", "r²SCAN+rVV10 single point of a slab in our DFT code, 2 runs (96 to 120 atoms): 130 to 156 s each on 16 vCPUs (Intel Xeon)."]}